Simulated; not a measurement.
{"formula": "Ba3Ta2Se8", "space_group": "P2", "property": "band gap", "method": {"name": "HSE06, without phonons or spin–orbit coupling, but for the values that name the coupling", "program": "dft", "known_error": "In our tests on 27 semiconductors to which it gave under 1 eV, HSE06 missed the measured gap by 0.2 eV on average."}, "notes": ["HSE06's band edges were sought on its k-mesh, at points where the ground state's bands lie at or near their edges, and where its own levels pointed to a narrower gap. So a place that symmetry doesn't fix is usually taken from those bands, and is only rough.", "The change that spin–orbit coupling makes to the gap is from HSE06 made self-consistent with it.", "Coordinates of k are in the reciprocal axes of the conventional cell."], "structure": {"cell": {"a": 12.582, "b": 7.115, "c": 13.006, "beta": 108.98}, "sites": [["Ba", "1a", 0, 0, 0], ["Ba", "2e", 0.0907, 0.9722, 0.3604], ["Ba", "2e", 0.2129, 0.4595, 0.6562], ["Ba", "2e", 0.3159, 0.4629, 0.0352], ["Ba", "2e", 0.452, 0.953, 0.3105], ["Ta", "1c", 0.5, 0.9999, 0], ["Ta", "1d", 0.5, 0.4325, 0.5], ["Ta", "2e", 0.2306, 0.9367, 0.8283], ["Ta", "2e", 0.2353, 0.4825, 0.3256], ["Se", "2e", 0.0751, 0.4616, 0.395], ["Se", "2e", 0.1054, 0.6992, 0.8488], ["Se", "2e", 0.123, 0.2213, 0.8474], ["Se", "2e", 0.1707, 0.9524, 0.6276], ["Se", "2e", 0.1721, 0.7091, 0.1846], ["Se", "2e", 0.2012, 0.2023, 0.2053], ["Se", "2e", 0.3238, 0.9497, 0.048], ["Se", "2e", 0.3462, 0.7087, 0.4832], ["Se", "2e", 0.347, 0.2067, 0.4936], ["Se", "2e", 0.4059, 0.7219, 0.8507], ["Se", "2e", 0.4099, 0.2169, 0.8495], ["Se", "2e", 0.4426, 0.4671, 0.297]], "relaxed_in": "r²SCAN+rVV10", "starting_structure": "a guess, made by putting other elements into another crystal's structure, and relaxing or resizing it with learned potentials"}, "values": {"band_gap_eV": 0.97, "gap_type": "indirect", "valence_top_at": "zone-boundary point k = (0.5, 0, −0.5)", "conduction_bottom_at": "Γ", "least_direct_gap_eV": 1.21, "least_direct_gap_at": "near k = (0.17, 0, −0.17)", "band_gap_with_spin_orbit_eV": 0.96, "least_direct_gap_with_spin_orbit_eV": 1.16}, "ground_state": {"method": "r²SCAN+rVV10", "program": "dft", "energy_above_hull_meV_per_atom": 0, "band_gap_eV": 0.63, "band_gap_with_spin_orbit_eV": 0.62, "magnetic_order": "none"}, "notes_on_the_results": {"notes": ["The remaining notes are on the crystal's structure and ground state.", "The crystal's relaxation began in space group P1 with 39 atoms in the primitive cell, and ended within 0.03 Å of the higher symmetry of space group P2."]}, "run_times": {"this_property": ["HSE06 single point with band energies, 2 runs (39 atoms, 6 k-points): 88 s (bands at 1 k-point) and 3.9 min (bands at 7 k-points) on 32 vCPUs (Intel Xeon).", "HSE06 single point (39 atoms, 6 k-points): 69 s on 32 vCPUs (Intel Xeon).", "HSE06+SOC single point with band energies (39 atoms, 6 k-points, bands at 1 k-point): 12 min on 32 vCPUs (Intel Xeon).", "Together these used 9.6 vCPU-hours."]}}